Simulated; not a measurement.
{"material": "I4₁md NbAs(001) on P-42₁m BaSe₃(001)", "family": "metals on semiconductors and insulators", "design": {"substrate": "BaSe3", "film": "NbAs", "fit": 1}, "method": "One abrupt interface between two stoichiometric slabs in vacuum, at 0 K, with the film strained to the substrate. The bulk runs that line the slabs up are on that build too, but HSE06's edges are from an earlier one, and keep the places that they have there against the middle of r²SCAN+rVV10's gap. Indices are on the axes of each space group's standard setting. Each crystal was relaxed beforehand in r²SCAN+rVV10 in VASP. The learned potential PET-MAD ranked its faces and endings, and with D3 chose the arrangement, and but for magnetic metals and some other magnets set the film's thinning and inner displacements and each slab's far face, which DFT holds as they are. On earlier builds of our DFT code (PAW, 480 eV, dipole correction), r²SCAN+rVV10 first relaxed up to 6 Å on each side of the interface, and the same atoms of each slab alone, for up to three pairs of endings. The reported pair is the one that then had the highest work of separation less the cost of its two cuts, which is the potential's. The (001) of NbAs is cut with its metal outermost. Wherever its bare slab's outer plane isn't yet wholly of As, the method starts that slab again with its outer bilayer slid and turned over, so that each Nb lies over an atom of As in the next bilayer, and each As over one of Nb. The film is then joined to the substrate again. PET-MAD, with D3, tries 48 placings of the two relaxed slabs as rigid bodies, and r²SCAN+rVV10 relaxes the best. That cell ends 0.86 J/m² above the first, so the first is reported. In the reported joined cell, NbAs's outer plane is still wholly of Nb. The other bare slab is the search's own, and may not be its lowest. Band edges are those of the unstrained bulk crystals in HSE06, plus any spin–orbit shift, lined up by the atoms' potentials in each slab's middle, and followed to the interface along any field there. The spin–orbit shifts of BaSe₃ are from r²SCAN in VASP.", "check_against_measurements": {"summary": "The barriers were compared with published measurements on 249 pairs, whatever face was measured and with a pair's two barriers related by its measured gap, and were 0.45 eV off for electrons and 0.53 for holes (root mean square), with the largest misses on wide gaps. Their differences between two substrates under one metal beat predicting none, though for electrons only narrowly without the gaps of over 5 eV, but those between two metals on one substrate didn't: they were 0.44 eV off against 0.38, though 70% of those measured at 0.2 eV or more had the right sign. The works were compared with those of 62 pairs, mostly from liquid drops on ceramics or glass and then raised by 28% (the median by which the solid metals' calculated surface energies exceed their liquids' measured surface tensions), and were 0.76 J/m² too high on average, most of all on nitrides, SiC and diamond, and their differences were worse than predicting none (1.04 against 0.54 J/m²). The dipole is unchecked. Where two metals' barriers were calculated to differ by 0.65 eV or more, the measured difference was typically a third of that, so a ranking of metals is the calculation's, and may not hold in real contacts. The 25 electron barriers that were calculated at 0.6 eV or less, with 1.5 eV or more for holes, were 0.5 eV too low on average. About a fifth of the library was added after this comparison: most of its magnets, ordered alloys and semimetals, every crystal of over 24 atoms, and those with Pr, Nd or a noble gas. Eleven electron barriers with those metals, seven of them Cr's, were then 0.77 eV off, or 0.43 without Cr on BN, which was 2.2 eV too low. Three more were stopped unfinished.", "properties": {"electron barrier": {"bar": "missed, with an error in a change of substrate of 0.63 eV, against a bar of 0.40 and 1.31 for predicting no change", "least_change_taken_as_resolved": "0.65 eV"}, "hole barrier": {"bar": "missed, with an error in a change of substrate of 0.80 eV, against a bar of 0.40 and 1.71 for predicting no change", "least_change_taken_as_resolved": "0.8 eV"}}, "failed": {"a barrier's change between two metals on one substrate": "an error of 0.44 eV, against a bar of 0.40 and 0.38 for predicting no change", "work of separation": "an error in a change of 1.04 J/m², against a bar of 0.45 and 0.54 for predicting no change"}}, "known_limit": "Against measurements of liquid metals on crystals with a gap, this method's works of separation did worse than predicting no change. They are those of ideal, clean faces, and can be many times the measured ones, above all on diamond, SiC and nitrides.", "warnings": ["Nothing tests how far the two crystals would react in time, or whether this interface could be grown. Other faces, endings or oxygen contents can give very different values."], "caution": "Some of these results are doubtful; see the notes after them.", "substrate": {"formula": "BaSe3", "space_group": "P-42_1m", "lattice_lengths_A": [7.308, 7.308, 4.229], "face": "(001)", "cells_in_the_ending": 1, "outer_planes_before_relaxing": "Se₂, Se at 1.3 Å, Ba₂ at 2.1 Å, Se at 2.8 Å (the cut goes through a plane of Se₄, and leaves it partly filled, with Se₂)", "on_the_relaxed_bare_face": "each element's outermost atom lies at a depth of 0.0 Å for Se and 1.9 Å for Ba", "hse06_gap_eV": 1.85, "r2scan_rvv10_gap_without_spin_orbit_coupling_eV": 1.33, "spin_orbit_coupling_included": true, "bare_ionisation_energy_eV": 6.43, "bare_electron_affinity_eV": 4.58}, "film": {"formula": "NbAs", "space_group": "I4_1md", "lattice_lengths_A": [3.454, 3.454, 11.718], "face": "(001)", "cells_in_the_ending": 1, "outer_planes_before_relaxing": "Nb, As at 1.0 Å, Nb at 2.9 Å", "on_the_relaxed_bare_face": "each element's outermost atom lies at a depth of 0.0 Å for As and 1.0 Å for Nb", "note": "The lattice lengths are the unstrained crystal's, and the bare levels the strained film's.", "bare_work_function_eV": 4.46}, "fit": "9 cells of NbAs(001) on 2 of BaSe₃(001), with [010] along [110], in 106.8 Å² and 168 atoms; the film is strained by −0.2% and −0.2% in the plane and +0.4% along its normal", "values": {"electron_barrier_eV": 0.32, "hole_barrier_eV": 1.53, "work_of_separation_J_per_m2": 1.15, "shortest_distance_across_A": 2.57, "interface_dipole_eV": -0.44}, "standard_errors": {}, "definitions": {"electron_barrier_eV": "The substrate's conduction edge less the Fermi level.", "hole_barrier_eV": "The Fermi level less the substrate's valence edge.", "work_of_separation_J_per_m2": "The energy to part the interface into two relaxed slabs, with the film still strained.", "shortest_distance_across_A": "The shortest distance between an atom of the substrate and one of the film.", "interface_dipole_eV": "How far joining raises the film's levels against the substrate's, from where a common vacuum level puts them."}, "search": ["the learned potential PET-MAD, with D3's dispersion, relaxed 32 placings, and has a work of separation of 3.10 J/m² for this one, against its own bare slabs", "BaSe₃ ends, before relaxing and in one cell of its face, in Se₂, Se at 1.3 Å, Ba₂ at 2.1 Å, Se at 2.8 Å (the cut goes through a plane of Se₄, and leaves it partly filled, with Se₂)", "NbAs ends, before relaxing and in one cell of its face, in Nb, As at 1.0 Å, Nb at 2.9 Å"], "other_endings": [], "bonding": "shortest distance across 2.57 Å (Nb–Se, the film's atom first); contacts within 1.17 times their covalent radii and 0.7 Å of both atoms' shortest: Nb–Se 15.0 per nm² at 2.57–2.91 Å", "structure": {"cell_A": [[7.308, 7.308, 0.0], [-7.308, 7.308, 0.0], [0.0, 0.0, 50.4]], "symbols": "Se Se Se Ba Ba Se Se Se Se Se Se Ba Ba Se Se Se Se Se Se Ba Ba Se Se Se Se Se Se Ba Ba Se Se Se Se Se Se Ba Ba Se Se Se Se Se Se Ba Ba Se Se Se Se Se Se Ba Ba Se Se Se Se Se Se Ba Ba Se Se Se Se Se Se Ba Ba Se Se Se Se Se Se Ba Ba Se Se Se Se Se Se Ba Ba Se Se Se Se Se Se Ba Ba Se Se Se As Nb As Nb As Nb As Nb As Nb As Nb As Nb As Nb As Nb As Nb As Nb As Nb As Nb As Nb As Nb As Nb As Nb As Nb As Nb As Nb As Nb As Nb As Nb As Nb As Nb As Nb As Nb As Nb As Nb As Nb As Nb As Nb As Nb As Nb As Nb As Nb", "substrate_atoms": 96, "positions_from_the_learned_potential_A": [[1.35, 5.03, 6.86], [-1.37, 9.6, 6.85], [-0.01, 3.66, 8.24], [-0.0, 0.02, 8.77], [3.65, 3.67, 8.77], [-3.65, 7.32, 9.62], [-5.09, 8.74, 10.86], [5.09, 5.88, 10.85], [1.41, 5.07, 11.02], [-1.42, 9.54, 11.02], [0.0, 3.65, 12.32], [0.0, 0.0, 13.05], [3.65, 3.65, 13.05], [-3.65, 7.31, 13.77], [-5.05, 8.7, 15.1], [5.05, 5.91, 15.1], [1.4, 5.05, 15.22], [-1.4, 9.56, 15.22], [0.0, 3.65, 16.55], [0.0, 0.0, 17.28], [3.65, 3.65, 17.28], [-3.65, 7.31, 18.0], [-5.05, 8.7, 19.33], [5.05, 5.91, 19.33], [1.4, 5.05, 19.45], [-1.4, 9.56, 19.45], [0.0, 3.65, 20.78], [0.0, 0.0, 21.51], [3.65, 3.65, 21.51], [-3.65, 7.31, 22.23], [-5.05, 8.7, 23.56], [5.05, 5.91, 23.56], [1.4, 5.05, 23.68], [-1.4, 9.56, 23.68], [0.0, 3.65, 25.01], [0.0, 0.0, 25.73], [3.65, 3.65, 25.73], [-3.65, 7.31, 26.58], [-5.08, 8.73, 27.87], [5.07, 5.88, 27.82], [1.46, 5.11, 27.91], [-1.43, 9.53, 27.94], [0.0, 3.64, 29.09], [-7.27, 7.28, 29.94], [-3.63, 10.91, 29.94], [-4.93, 6.02, 31.84], [1.3, 2.33, 32.13], [-2.37, 8.58, 31.84], [1.35, 12.34, 6.86], [-1.37, 2.3, 6.85], [-0.01, 10.97, 8.24], [-0.0, 7.33, 8.77], [-3.66, 3.67, 8.77], [3.66, 7.32, 9.62], [2.22, 8.74, 10.86], [-2.22, 5.88, 10.85], [1.41, 12.38, 11.02], [-1.42, 2.24, 11.02], [-0.0, 10.96, 12.32], [0.0, 7.31, 13.05], [-3.65, 3.65, 13.05], [3.65, 7.31, 13.77], [2.26, 8.7, 15.1], [-2.26, 5.91, 15.1], [1.4, 12.36, 15.22], [-1.4, 2.26, 15.22], [-0.0, 10.96, 16.55], [0.0, 7.31, 17.28], [-3.65, 3.65, 17.28], [3.65, 7.31, 18.0], [2.26, 8.7, 19.33], [-2.26, 5.91, 19.33], [1.4, 12.36, 19.45], [-1.4, 2.26, 19.45], [-0.0, 10.96, 20.78], [0.0, 7.31, 21.51], [-3.65, 3.65, 21.51], [3.65, 7.31, 22.23], [2.26, 8.7, 23.56], [-2.26, 5.91, 23.56], [1.4, 12.36, 23.68], [-1.4, 2.26, 23.68], [-0.0, 10.96, 25.01], [0.0, 7.31, 25.73], [-3.65, 3.65, 25.73], [3.65, 7.31, 26.51], [2.23, 8.72, 27.82], [-2.23, 5.87, 27.87], [1.43, 12.38, 27.95], [-1.47, 2.18, 27.91], [-0.0, 10.95, 29.24], [-0.04, 7.33, 29.94], [-3.67, 3.68, 29.95], [4.95, 6.0, 31.77], [2.36, 8.58, 31.77], [-1.29, 4.96, 32.13], [-2.44, 6.08, 43.55], [-0.0, 6.08, 42.62], [-1.22, 7.29, 40.62], [-1.22, 4.86, 39.64], [0.01, 6.1, 37.71], [-2.46, 6.1, 36.8], [-3.65, 7.29, 34.85], [-3.56, 4.94, 33.84], [-4.87, 8.52, 43.55], [-2.44, 8.52, 42.62], [-3.66, 9.73, 40.62], [-3.66, 7.29, 39.64], [-2.41, 8.54, 37.7], [-4.85, 8.49, 36.81], [1.21, 2.43, 35.02], [-6.0, 7.39, 33.84], [0.0, 3.64, 43.55], [2.43, 3.65, 42.62], [1.21, 4.86, 40.62], [1.21, 2.42, 39.64], [2.47, 3.65, 37.71], [-0.0, 3.64, 36.86], [-1.21, 4.84, 35.01], [-1.03, 2.61, 33.78], [2.44, 10.95, 43.55], [-2.44, 3.65, 42.62], [-3.66, 4.86, 40.62], [3.65, 9.73, 39.64], [-2.47, 3.63, 37.71], [2.44, 10.93, 36.66], [1.23, 12.17, 34.69], [1.25, 9.69, 33.82], [0.0, 13.39, 43.55], [-4.87, 6.08, 42.62], [-6.09, 7.29, 40.62], [1.21, 12.16, 39.64], [-4.9, 6.04, 37.7], [-0.01, 13.39, 36.66], [6.12, 7.36, 34.66], [-1.26, 12.2, 33.82], [4.87, 8.52, 43.55], [-0.0, 1.21, 42.62], [-1.22, 2.42, 40.62], [6.09, 7.29, 39.64], [-0.01, 1.17, 37.71], [4.88, 8.52, 36.66], [3.72, 9.75, 34.66], [3.65, 7.29, 33.71], [0.0, 8.52, 43.55], [2.43, 8.52, 42.62], [1.21, 9.73, 40.62], [1.21, 7.29, 39.64], [2.45, 8.5, 37.65], [0.01, 8.5, 36.66], [-1.22, 9.72, 34.7], [-1.3, 7.2, 33.84], [-2.44, 10.95, 43.55], [-0.0, 10.95, 42.62], [-1.22, 12.16, 40.62], [-1.22, 9.73, 39.64], [-0.0, 10.94, 37.66], [-2.44, 10.96, 36.66], [3.58, 4.83, 34.66], [-3.75, 9.64, 33.84], [2.44, 6.08, 43.55], [4.87, 6.08, 42.62], [3.65, 7.29, 40.62], [3.65, 4.86, 39.64], [4.86, 6.08, 37.65], [2.42, 6.06, 36.66], [1.19, 7.22, 34.66], [1.03, 4.66, 33.79]], "relaxed_positions_A": [[1.35, 5.03, 6.86], [-1.37, 9.6, 6.85], [-0.01, 3.66, 8.24], [-0.0, 0.02, 8.77], [3.65, 3.67, 8.77], [-3.65, 7.32, 9.62], [-5.09, 8.74, 10.86], [5.09, 5.88, 10.85], [1.41, 5.07, 11.02], [-1.42, 9.54, 11.02], [0.0, 3.65, 12.32], [0.0, 0.0, 13.05], [3.65, 3.65, 13.05], [-3.65, 7.31, 13.77], [-5.05, 8.7, 15.1], [5.05, 5.91, 15.1], [1.4, 5.05, 15.22], [-1.4, 9.56, 15.22], [0.0, 3.65, 16.55], [0.0, 0.0, 17.28], [3.65, 3.65, 17.28], [-3.65, 7.31, 18.0], [-5.05, 8.7, 19.33], [5.05, 5.91, 19.33], [1.4, 5.05, 19.45], [-1.4, 9.56, 19.45], [0.0, 3.65, 20.78], [0.0, 0.0, 21.51], [3.65, 3.65, 21.51], [-3.65, 7.31, 22.23], [-5.05, 8.7, 23.56], [5.05, 5.91, 23.56], [1.4, 5.05, 23.68], [-1.4, 9.56, 23.68], [0.0, 3.65, 25.01], [0.0, 0.0, 25.73], [3.65, 3.65, 25.73], [-3.65, 7.31, 26.47], [-5.05, 8.7, 27.8], [5.05, 5.91, 27.77], [1.45, 5.1, 27.89], [-1.41, 9.55, 27.94], [0.0, 3.65, 29.11], [-7.27, 7.29, 29.95], [-3.64, 10.91, 29.95], [-5.01, 5.94, 31.83], [1.3, 2.34, 32.14], [-2.3, 8.66, 31.83], [1.35, 12.34, 6.86], [-1.37, 2.3, 6.85], [-0.01, 10.97, 8.24], [-0.0, 7.33, 8.77], [-3.66, 3.67, 8.77], [3.66, 7.32, 9.62], [2.22, 8.74, 10.86], [-2.22, 5.88, 10.85], [1.41, 12.38, 11.02], [-1.42, 2.24, 11.02], [0.0, 10.96, 12.32], [0.0, 7.31, 13.05], [-3.65, 3.65, 13.05], [3.65, 7.31, 13.77], [2.26, 8.7, 15.1], [-2.26, 5.91, 15.1], [1.4, 12.36, 15.22], [-1.4, 2.26, 15.22], [0.0, 10.96, 16.55], [0.0, 7.31, 17.28], [-3.65, 3.65, 17.28], [3.65, 7.31, 18.0], [2.26, 8.7, 19.33], [-2.26, 5.91, 19.33], [1.4, 12.36, 19.45], [-1.4, 2.26, 19.45], [0.0, 10.96, 20.78], [0.0, 7.31, 21.51], [-3.65, 3.65, 21.51], [3.65, 7.31, 22.23], [2.26, 8.7, 23.56], [-2.26, 5.91, 23.56], [1.4, 12.36, 23.68], [-1.4, 2.26, 23.68], [0.0, 10.96, 25.01], [0.0, 7.31, 25.73], [-3.65, 3.65, 25.73], [3.65, 7.3, 26.44], [2.26, 8.7, 27.77], [-2.25, 5.9, 27.8], [1.41, 12.37, 27.94], [-1.45, 2.2, 27.9], [0.0, 10.96, 29.27], [-0.04, 7.31, 29.95], [-3.67, 3.69, 29.95], [4.94, 6.01, 31.74], [2.37, 8.59, 31.74], [-1.3, 4.94, 32.14], [-2.43, 6.08, 43.61], [0.0, 6.08, 42.68], [-1.22, 7.29, 40.68], [-1.22, 4.86, 39.7], [0.01, 6.11, 37.75], [-2.45, 6.09, 36.83], [-3.65, 7.29, 34.88], [-3.59, 4.93, 33.84], [-4.87, 8.52, 43.61], [-2.44, 8.52, 42.68], [-3.66, 9.73, 40.68], [-3.66, 7.29, 39.7], [-2.41, 8.54, 37.74], [-4.86, 8.49, 36.83], [1.22, 2.42, 35.01], [-6.02, 7.36, 33.84], [0.0, 3.65, 43.61], [2.44, 3.65, 42.68], [1.22, 4.86, 40.68], [1.22, 2.42, 39.7], [2.46, 3.65, 37.75], [-0.0, 3.64, 36.88], [-1.22, 4.86, 35.01], [-1.06, 2.58, 33.81], [2.44, 10.95, 43.61], [-2.44, 3.65, 42.68], [-3.66, 4.86, 40.68], [3.65, 9.73, 39.7], [-2.47, 3.63, 37.75], [2.44, 10.94, 36.7], [1.21, 12.16, 34.72], [1.26, 9.69, 33.79], [0.0, 13.39, 43.61], [-4.87, 6.08, 42.68], [-6.09, 7.29, 40.68], [1.22, 12.17, 39.7], [-4.9, 6.05, 37.74], [-0.01, 13.39, 36.7], [6.11, 7.35, 34.69], [-1.26, 12.21, 33.79], [4.87, 8.52, 43.61], [0.0, 1.21, 42.68], [-1.22, 2.42, 40.68], [6.09, 7.29, 39.7], [-0.01, 1.17, 37.75], [4.88, 8.52, 36.69], [3.71, 9.75, 34.69], [3.65, 7.29, 33.71], [0.0, 8.52, 43.61], [2.44, 8.52, 42.68], [1.22, 9.73, 40.68], [1.22, 7.29, 39.7], [2.44, 8.5, 37.7], [0.01, 8.51, 36.7], [-1.21, 9.74, 34.73], [-1.29, 7.23, 33.85], [-2.43, 10.95, 43.61], [0.0, 10.96, 42.68], [-1.22, 12.17, 40.68], [-1.22, 9.73, 39.7], [-0.0, 10.95, 37.71], [-2.44, 10.96, 36.7], [3.6, 4.84, 34.69], [-3.72, 9.66, 33.85], [2.44, 6.08, 43.61], [4.87, 6.08, 42.68], [3.65, 7.29, 40.68], [3.65, 4.86, 39.7], [4.86, 6.09, 37.7], [2.43, 6.07, 36.69], [1.2, 7.24, 34.69], [1.06, 4.7, 33.81]], "largest_force_eV_per_A": 0.025}, "notes_on_the_results": {"warnings": ["BaSe₃'s bare levels, and so the dipole, are those of its partly filled plane, and may be far from a real surface's. So may the line-up, where the crystals hardly bond.", "The joined cell has rearranged, moving an atom of Se in BaSe₃ by 4.6 Å, and another search could end elsewhere.", "The crystals have begun to react or mix, and the values include that. These atoms have lost at least half of their shortest bonds to their own crystal, and are bonded to the other: 6 Se of BaSe₃ (from Se to Nb).", "Alone, the slab of NbAs has rearranged, moving an atom of Nb by 2.1 Å. Its bare levels are that slab's, and the work is measured against it.", "The new slab is one more start, and not a search of the face's reconstructions, and the second joined cell is one more placing. A lower joined cell would have a higher work, and could have another line-up and dipole. The comparison with measurements had each search's own bare slabs and joined cell, so it doesn't test a work that is found this way."]}, "run_times": ["structure search with the learned potential PET-MAD and D3 (168 atoms): 430 s on 16 vCPUs (AMD EPYC).", "r²SCAN+rVV10 potentials and edges of a bulk crystal in our DFT code (8 atoms): 6 s on 16 vCPUs (AMD EPYC).", "HSE06 band edges of a bulk crystal in our DFT code (8 atoms): 23 s on 16 vCPUs (AMD EPYC).", "r²SCAN+rVV10 relaxation of a slab in our DFT code, 3 runs (72 to 168 atoms): 136 to 679 s each on 16 vCPUs (AMD EPYC, Intel Xeon).", "r²SCAN+rVV10 single point of a slab in our DFT code (168 atoms): 447 s on 60 vCPUs (Intel Xeon).", "r²SCAN+rVV10 single point of a slab in our DFT code, 2 runs (72 to 96 atoms): 102 to 353 s each on 16 vCPUs (AMD EPYC, Intel Xeon).", "r²SCAN+rVV10 single point of a slab in our DFT code, 2 runs (168 atoms): 294 to 317 s each on 32 vCPUs (AMD EPYC).", "r²SCAN+rVV10 single point of a slab in our DFT code, 3 runs (72 to 96 atoms): 102 to 239 s each on 16 vCPUs (AMD EPYC, Intel Xeon).", "potentials and band edges of a bulk crystal in our DFT code, in r²SCAN+rVV10 (8 atoms): 5 s on 16 vCPUs (Intel Xeon).", "r²SCAN+rVV10 relaxation of a slab in our DFT code (72 atoms): 113 s on 8 vCPUs (AMD EPYC).", "search of a film's placings with the learned potential PET-MAD and D3 (168 atoms): 91 s on 16 vCPUs (AMD EPYC).", "r²SCAN+rVV10 relaxation of a slab in our DFT code (168 atoms): 310 s on 16 vCPUs (AMD EPYC).", "HSE06 band edges of BaSe₃, at listed points and over the zone, in our DFT code (8 atoms): 22 s on 16 vCPUs (Intel Xeon)."]}